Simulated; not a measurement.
{"material": "P4₂/mnm IrO₂(100) on Pnma CaTiO₃(001)", "family": "metals on semiconductors and insulators", "design": {"substrate": "CaTiO3", "film": "IrO2", "fit": 1}, "method": "One abrupt interface between two stoichiometric slabs in vacuum, at 0 K, with the film strained to the substrate. Indices are on the axes of each space group's standard setting. Each crystal was relaxed beforehand in r²SCAN+rVV10 in VASP. The learned potential PET-MAD ranked its faces and endings, and with D3 chose the arrangement, and but for magnetic metals and some other magnets set the film's thinning and inner displacements and each slab's far face, which DFT holds as they are. r²SCAN+rVV10 in our DFT code (PAW, 480 eV, dipole correction) relaxed up to 6 Å on each side of the interface, and the same atoms of each slab alone, for up to three pairs of endings. The values are those of the pair with the highest work of separation less the cost of its two cuts, which is the potential's less what the bare slabs gain in DFT. Band edges are those of the unstrained bulk crystals in HSE06, plus any spin–orbit shift from r²SCAN in VASP, lined up by the atoms' potentials in each slab's middle, and followed to the interface along any field there.", "check_against_measurements": {"summary": "The barriers were compared with published measurements on 249 pairs, whatever face was measured and with a pair's two barriers related by its measured gap, and were 0.45 eV off for electrons and 0.53 for holes (root mean square), with the largest misses on wide gaps. Their differences between two substrates under one metal beat predicting none, though for electrons only narrowly without the gaps of over 5 eV, but those between two metals on one substrate didn't: they were 0.44 eV off against 0.38, though 70% of those measured at 0.2 eV or more had the right sign. The works were compared with those of 62 pairs, mostly from liquid drops on ceramics or glass and then raised by 28% (the median by which the solid metals' calculated surface energies exceed their liquids' measured surface tensions), and were 0.76 J/m² too high on average, most of all on nitrides, SiC and diamond, and their differences were worse than predicting none (1.04 against 0.54 J/m²). The dipole is unchecked. Where two metals' barriers were calculated to differ by 0.65 eV or more, the measured difference was typically a third of that, so a ranking of metals is the calculation's, and may not hold in real contacts. The 25 electron barriers that were calculated at 0.6 eV or less, with 1.5 eV or more for holes, were 0.5 eV too low on average. About a fifth of the library was added after this comparison: most of its magnets, ordered alloys and semimetals, every crystal of over 24 atoms, and those with Pr, Nd or a noble gas. Eleven electron barriers with those metals, seven of them Cr's, were then 0.77 eV off, or 0.43 without Cr on BN, which was 2.2 eV too low. Three more were stopped unfinished.", "properties": {"electron barrier": {"bar": "missed, with an error in a change of substrate of 0.63 eV, against a bar of 0.40 and 1.31 for predicting no change", "least_change_taken_as_resolved": "0.65 eV"}, "hole barrier": {"bar": "missed, with an error in a change of substrate of 0.80 eV, against a bar of 0.40 and 1.71 for predicting no change", "least_change_taken_as_resolved": "0.8 eV"}}, "failed": {"a barrier's change between two metals on one substrate": "an error of 0.44 eV, against a bar of 0.40 and 0.38 for predicting no change", "work of separation": "an error in a change of 1.04 J/m², against a bar of 0.45 and 0.54 for predicting no change"}}, "known_limit": "Against measurements of liquid metals on crystals with a gap, this method's works of separation did worse than predicting no change. They are those of ideal, clean faces, and can be many times the measured ones, above all on diamond, SiC and nitrides.", "warnings": ["Nothing tests how far the two crystals would react in time, or whether this interface could be grown. Other faces, endings or oxygen contents can give very different values."], "caution": "Some of these results are doubtful; see the notes after them.", "substrate": {"formula": "CaTiO3", "space_group": "Pnma", "lattice_lengths_A": [5.444, 7.62, 5.363], "face": "(001)", "cells_in_the_ending": 1, "outer_planes_before_relaxing": "O₂, O at 0.7 Å, Ca₂Ti₂ at 1.1 Å, O at 1.5 Å", "on_the_relaxed_bare_face": "each element's outermost atom lies at a depth of 0.0 Å for O, 0.7 Å for Ca and 0.9 Å for Ti", "hse06_gap_eV": 3.93, "r2scan_rvv10_gap_without_spin_orbit_coupling_eV": 2.82, "spin_orbit_coupling_included": false, "bare_ionisation_energy_eV": 7.32, "bare_electron_affinity_eV": 3.4}, "film": {"formula": "IrO2", "space_group": "P4_2/mnm", "lattice_lengths_A": [4.47, 4.47, 3.159], "face": "(100)", "cells_in_the_ending": 1, "outer_planes_before_relaxing": "O, Ir at 0.9 Å, O at 1.7 Å, O at 2.2 Å", "on_the_relaxed_bare_face": "each element's outermost atom lies at a depth of 0.0 Å for O and 0.9 Å for Ir", "note": "The lattice lengths are the unstrained crystal's, and the bare levels the strained film's.", "bare_work_function_eV": 6.11}, "fit": "3 cells of IrO₂(100) on 1 of CaTiO₃(001), with [01-1] along [100], in 41.5 Å² and 124 atoms; the film is strained by −0.5% and −1.5% in the plane and +1.4% along its normal", "values": {"electron_barrier_eV": 1.11, "hole_barrier_eV": 2.82, "work_of_separation_J_per_m2": 2.45, "shortest_distance_across_A": 1.83, "interface_dipole_eV": 1.6}, "standard_errors": {}, "definitions": {"electron_barrier_eV": "The substrate's conduction edge less the Fermi level.", "hole_barrier_eV": "The Fermi level less the substrate's valence edge.", "work_of_separation_J_per_m2": "The energy to part the interface into two relaxed slabs, with the film still strained.", "shortest_distance_across_A": "The shortest distance between an atom of the substrate and one of the film.", "interface_dipole_eV": "How far joining raises the film's levels against the substrate's, from where a common vacuum level puts them."}, "search": ["the learned potential PET-MAD, with D3's dispersion, relaxed 32 placings, and has a work of separation of 2.29 J/m² for this one", "CaTiO₃ ends, before relaxing and in one cell of its face, in O₂, O at 0.7 Å, Ca₂Ti₂ at 1.1 Å, O at 1.5 Å", "IrO₂ ends, before relaxing and in one cell of its face, in O, Ir at 0.9 Å, O at 1.7 Å, O at 2.2 Å"], "other_endings": [], "bonding": "shortest distance across 1.83 Å (O–Ti, the film's atom first); contacts within 1.17 times their covalent radii and 0.7 Å of both atoms' shortest: O–Ti 4.8 per nm² at 1.83–2.33 Å, Ir–O 7.2 per nm² at 1.94–2.03 Å, O–Ca 4.8 per nm² at 2.26–2.31 Å", "structure": {"cell_A": [[5.444, 0.0, 0.0], [0.0, 7.62, 0.0], [0.0, 0.0, 46.08]], "symbols": "O O O Ca Ti Ti Ca O O O O O O Ca Ti Ti Ca O O O O O O Ca Ti Ti Ca O O O O O O Ca Ti Ti Ca O O O O O O Ca Ti Ti Ca O O O O O O Ca Ti Ti Ca O O O O O O Ca Ti Ti Ca O O O O Ir O O Ir O O Ir O O Ir O O Ir O O Ir O O Ir O O Ir O O Ir O O Ir O O Ir O O Ir O O Ir O O Ir O O Ir O O Ir O O Ir O O Ir O", "substrate_atoms": 70, "positions_from_the_learned_potential_A": [[1.77, 3.75, 7.01], [1.77, 0.07, 7.01], [5.26, 5.72, 7.48], [2.92, 1.91, 7.92], [0.28, 7.57, 7.94], [0.28, 3.86, 7.94], [2.89, 5.72, 7.71], [5.28, 1.91, 7.95], [3.81, 4.02, 9.02], [3.81, 7.42, 9.02], [1.05, 4.06, 9.57], [1.05, 7.37, 9.56], [2.57, 1.9, 10.2], [5.23, 5.72, 10.59], [2.79, 0.01, 10.57], [2.79, 3.81, 10.57], [0.24, 1.91, 10.65], [2.84, 5.72, 10.99], [4.3, 3.5, 11.72], [4.3, 0.31, 11.72], [1.58, 3.51, 12.16], [1.58, 0.3, 12.16], [0.1, 5.72, 12.87], [2.95, 1.9, 13.23], [0.0, 0.0, 13.28], [0.0, 3.81, 13.28], [2.5, 5.72, 13.32], [5.34, 1.9, 13.69], [3.86, 4.11, 14.4], [3.86, 7.32, 14.4], [1.14, 4.11, 14.84], [1.14, 7.32, 14.84], [2.62, 1.9, 15.55], [5.22, 5.72, 15.92], [2.72, 0.0, 15.96], [2.72, 3.81, 15.96], [0.22, 1.9, 16.0], [2.82, 5.72, 16.37], [4.3, 3.51, 17.08], [4.3, 0.3, 17.08], [1.58, 3.51, 17.52], [1.58, 0.3, 17.52], [0.1, 5.72, 18.23], [2.95, 1.9, 18.6], [0.0, 0.0, 18.64], [0.0, 3.81, 18.64], [2.5, 5.72, 18.69], [5.34, 1.9, 19.05], [3.95, 4.08, 19.81], [3.93, 7.34, 19.82], [1.2, 4.14, 20.13], [1.2, 7.29, 20.14], [2.69, 1.9, 20.91], [5.17, 5.68, 21.12], [2.59, 0.01, 21.33], [2.6, 3.77, 21.38], [5.43, 2.0, 21.44], [2.87, 5.74, 21.66], [4.13, 3.51, 22.74], [4.1, 0.46, 22.77], [1.45, 3.49, 22.73], [1.39, 0.26, 22.76], [0.16, 5.72, 23.33], [2.57, 1.93, 24.01], [5.25, 7.49, 24.06], [4.76, 4.31, 24.34], [2.29, 5.65, 23.8], [0.89, 0.96, 25.12], [3.1, 3.87, 25.15], [4.37, 6.12, 25.14], [4.96, 5.94, 39.07], [0.87, 6.9, 38.06], [0.72, 5.08, 37.22], [5.27, 7.61, 36.62], [3.62, 6.87, 35.79], [1.98, 6.12, 34.93], [4.7, 6.11, 34.35], [0.89, 6.87, 33.5], [0.71, 5.08, 32.67], [5.25, 7.62, 32.06], [3.61, 6.87, 31.23], [1.98, 6.11, 30.37], [4.7, 6.1, 29.8], [0.88, 6.87, 28.95], [0.69, 5.06, 28.09], [5.21, 0.0, 27.52], [3.53, 6.88, 26.72], [1.87, 6.17, 25.94], [1.33, 0.86, 39.07], [2.68, 1.82, 38.06], [2.54, 0.0, 37.22], [1.64, 2.53, 36.62], [5.43, 1.79, 35.79], [3.79, 1.04, 34.93], [1.07, 1.03, 34.35], [2.7, 1.79, 33.5], [2.52, 0.0, 32.67], [1.62, 2.54, 32.06], [5.43, 1.78, 31.23], [3.79, 1.04, 30.38], [1.07, 1.03, 29.79], [2.7, 1.8, 28.95], [2.5, 0.03, 28.13], [1.64, 2.52, 27.48], [5.43, 1.74, 26.64], [3.89, 0.92, 25.62], [3.15, 3.4, 39.07], [4.5, 4.36, 38.06], [4.35, 2.54, 37.22], [3.45, 5.07, 36.62], [1.8, 4.33, 35.79], [0.16, 3.58, 34.93], [2.88, 3.57, 34.35], [4.52, 4.33, 33.5], [4.34, 2.54, 32.67], [3.43, 5.08, 32.06], [1.8, 4.33, 31.23], [0.18, 3.56, 30.37], [2.9, 3.57, 29.8], [4.52, 4.32, 28.95], [4.33, 2.55, 28.07], [3.38, 5.13, 27.61], [1.86, 4.34, 26.67], [0.32, 3.5, 25.64]], "relaxed_positions_A": [[1.77, 3.75, 7.01], [1.77, 0.07, 7.01], [5.26, 5.72, 7.48], [2.92, 1.91, 7.92], [0.28, 7.57, 7.94], [0.28, 3.86, 7.94], [2.89, 5.72, 7.71], [5.28, 1.91, 7.95], [3.81, 4.02, 9.02], [3.81, 7.42, 9.02], [1.05, 4.06, 9.57], [1.05, 7.37, 9.56], [2.57, 1.9, 10.2], [5.23, 5.72, 10.59], [2.79, 0.01, 10.57], [2.79, 3.81, 10.57], [0.24, 1.91, 10.65], [2.84, 5.72, 10.99], [4.3, 3.5, 11.72], [4.3, 0.31, 11.72], [1.58, 3.51, 12.16], [1.58, 0.3, 12.16], [0.1, 5.72, 12.87], [2.95, 1.9, 13.23], [0.0, 0.0, 13.28], [0.0, 3.81, 13.28], [2.5, 5.72, 13.32], [5.34, 1.9, 13.69], [3.86, 4.11, 14.4], [3.86, 7.32, 14.4], [1.14, 4.11, 14.84], [1.14, 7.32, 14.84], [2.62, 1.9, 15.55], [5.22, 5.72, 15.92], [2.72, 0.0, 15.96], [2.72, 3.81, 15.96], [0.22, 1.9, 16.0], [2.82, 5.72, 16.37], [4.3, 3.51, 17.08], [4.3, 0.3, 17.08], [1.58, 3.51, 17.52], [1.58, 0.3, 17.52], [0.1, 5.72, 18.23], [2.95, 1.9, 18.6], [0.0, 0.0, 18.64], [0.0, 3.81, 18.64], [2.5, 5.72, 18.69], [5.34, 1.9, 19.05], [3.95, 4.08, 19.82], [3.93, 7.34, 19.84], [1.2, 4.15, 20.14], [1.2, 7.28, 20.15], [2.69, 1.89, 20.92], [5.18, 5.68, 21.14], [2.6, 0.01, 21.32], [2.6, 3.78, 21.38], [5.45, 1.99, 21.45], [2.88, 5.74, 21.68], [4.14, 3.51, 22.77], [4.11, 0.45, 22.78], [1.46, 3.49, 22.73], [1.38, 0.25, 22.77], [0.16, 5.71, 23.34], [2.58, 1.92, 24.0], [5.26, 7.49, 24.07], [4.74, 4.31, 24.36], [2.28, 5.67, 23.81], [0.88, 0.99, 25.12], [3.07, 3.87, 25.15], [4.35, 6.13, 25.13], [4.92, 5.96, 39.07], [0.83, 6.92, 38.06], [0.68, 5.1, 37.22], [5.23, 7.63, 36.62], [3.58, 6.89, 35.79], [1.94, 6.14, 34.94], [4.66, 6.13, 34.35], [0.85, 6.89, 33.5], [0.67, 5.1, 32.67], [5.21, 7.64, 32.06], [3.57, 6.89, 31.23], [1.95, 6.13, 30.38], [4.68, 6.12, 29.81], [0.85, 6.89, 28.95], [0.65, 5.08, 28.1], [5.18, 0.01, 27.53], [3.53, 6.89, 26.73], [1.85, 6.19, 25.97], [1.29, 0.88, 39.07], [2.64, 1.84, 38.06], [2.5, 0.02, 37.22], [1.6, 2.55, 36.62], [5.39, 1.81, 35.79], [3.75, 1.06, 34.94], [1.03, 1.05, 34.35], [2.66, 1.81, 33.5], [2.48, 0.02, 32.67], [1.58, 2.56, 32.06], [5.39, 1.8, 31.23], [3.76, 1.05, 30.38], [1.04, 1.05, 29.8], [2.66, 1.82, 28.95], [2.47, 0.05, 28.15], [1.61, 2.54, 27.5], [5.42, 1.75, 26.66], [3.89, 0.93, 25.63], [3.11, 3.42, 39.07], [4.46, 4.38, 38.06], [4.31, 2.56, 37.22], [3.41, 5.09, 36.62], [1.76, 4.35, 35.79], [0.12, 3.6, 34.94], [2.84, 3.59, 34.35], [4.48, 4.35, 33.5], [4.3, 2.56, 32.67], [3.39, 5.1, 32.06], [1.76, 4.35, 31.23], [0.14, 3.58, 30.37], [2.87, 3.58, 29.81], [4.49, 4.34, 28.96], [4.29, 2.57, 28.08], [3.36, 5.14, 27.62], [1.84, 4.35, 26.68], [0.29, 3.51, 25.67]], "largest_force_eV_per_A": 0.077}, "notes_on_the_results": {"warnings": ["The joined cell has rearranged, moving an atom of O in CaTiO₃ by 1.5 Å, and another search could end elsewhere.", "The crystals have begun to react or mix, and the values include that. These atoms have lost at least half of their shortest bonds to their own crystal, and are bonded to the other: 1 O of CaTiO₃ (from Ti to Ir)."]}, "run_times": ["structure search with the learned potential PET-MAD and D3 (124 atoms): 336 s on 16 vCPUs (AMD EPYC).", "r²SCAN+rVV10 potentials and edges of a bulk crystal in our DFT code (20 atoms): 10 s on 16 vCPUs (AMD EPYC).", "HSE06 band edges of a bulk crystal in our DFT code (20 atoms): 12 s on 60 vCPUs (AMD EPYC).", "r²SCAN+rVV10 relaxation of a slab in our DFT code, 3 runs (54 to 124 atoms): 52 to 339 s each on 16 vCPUs (AMD EPYC).", "r²SCAN+rVV10 single point of a slab in our DFT code, 3 runs (54 to 124 atoms): 40 to 230 s each on 16 vCPUs (AMD EPYC, Intel Xeon)."]}